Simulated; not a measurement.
{"title": "Diffusion of Ga through ZrSi₂, as an interstitial", "series": ["Ga in silicides, between the sites", "Guests in ZrSi₂, between the sites"], "method": "Plane-wave PAW DFT in our DFT code, in a neutral periodic cell of the ideal crystal, of fixed size, at 0 K, with no zero-point energy or spin–orbit coupling. The learned potential PET-MAD-S 1.6 proposed starting structures, and gives none of the values. r²SCAN relaxed them with quicker settings: a 2×2×2 k-mesh, a smearing of 0.2 eV, coarser grids, larger cores for a host's late metals, and plane waves that fade out around 390 eV. r²SCAN's energies are single points at those structures, on a 5×5×5 mesh (interpolated from a coarser one) with that cutoff at 390 eV and a search for lower electronic and magnetic states, and are extrapolated from a smearing of 0.1 eV to none. PBEsol, RPBE and optB86b-vdW gave single points on the coarse mesh, with spin only where r²SCAN has moments and with those structures stretched to each one's own lattice, and take r²SCAN's correction for the mesh.", "search": "The potential found 14 forms and tried 83 paths between them. r²SCAN then made 14 relaxations, screened the saddles that could matter by single points, and made 17 climbing-image elastic bands, from bent starts. No saddle's vibrations were calculated. The search lets the guest push out a host atom that stays near, but adds no other defect to the ideal crystal. This is diffusion through the perfect lattice, while in a real film grain boundaries are often much faster.", "definitions": "The migration barrier is the highest saddle of the lowest path found on which the guest can travel without end, over the defect's lowest form. The highest saddle over the guest's own element is the solution energy plus the barrier. The guest comes from orthorhombic (α) Ga. A relaxation volume is by how much the defect would swell the crystal at a fixed shape (which the bulk modulus also assumes), and directions are on the conventional cell's three axes.", "known_errors": "Interstitials' barriers in compounds haven't been checked against measurements. In tests, a final mesh 1.6 times as dense moved 9 barriers by 0.01 eV on average (0.4% of their size, and 0.03 eV at most), and 21 vacancies' formation energies by 0.03 eV on average (1.4% of their size, and 0.13 eV at most). Cells of twice the size moved 14 barriers by 0.09 eV on average (3.0% of their size, and 0.39 eV at most), and 12 vacancies' formation energies by 0.07 eV on average (2.3% of their size, and 0.29 eV at most). VASP in our DFT code's place moved 7 barriers by 0.01 eV on average (0.3% of their size, and 0.02 eV at most), and 4 vacancies' formation energies by 0.01 eV on average (0.3% of their size, and 0.02 eV at most). The search can miss a lower path or form. Of 53 routes that a test searched again, twice as hard and with other potentials, 4 ended with a saddle or a resting form over 0.1 eV lower, and 2 with one that much higher, by up to 23% of the barrier. ", "host": {"name": "ZrSi₂", "structure": "ZrSi₂ type (C49)", "space_group": "Cmcm (63)", "r²SCAN lattice constants, Å": [3.688, 14.868, 3.666], "r²SCAN bulk modulus, GPa": 133, "supercell": "120 sites, at least 13.93 Å from their images", "formation energy, eV per atom": {"r²SCAN": -0.66, "PBEsol": -0.76, "RPBE": -0.63, "optB86b-vdW": -0.67}, "r²SCAN mean Bader charges, e": {"Zr": 1.44, "Si": -0.72}, "r²SCAN chemical potentials, in eV from the pure elements'": {"Zr-rich (where Si vacancies cost nothing)": {"Zr": -0.4, "Si": -0.79}, "Si-rich": {"Zr": -1.99, "Si": 0.0}}}, "values": {"migration barrier, eV": {"r²SCAN": 1.03, "PBEsol": 0.97, "RPBE": 0.91, "optB86b-vdW": 0.96}, "solution energy, eV": {"r²SCAN": 2.85, "PBEsol": 2.82, "RPBE": 2.85, "optB86b-vdW": 2.92}, "highest saddle over the guest's own element, eV": {"r²SCAN": 3.88, "PBEsol": 3.79, "RPBE": 3.76, "optB86b-vdW": 3.88}, "directions": "That barrier is for travel along [1 0 0] or any equivalent.", "migration barrier within the (0 1 0) plane or any equivalent, eV": {"r²SCAN": 1.06, "PBEsol": 1.0, "RPBE": 0.92, "optB86b-vdW": 0.98}, "migration barrier in all three dimensions (an upper bound), eV": {"r²SCAN": 3.71, "PBEsol": 3.74, "RPBE": 3.42, "optB86b-vdW": 3.42}, "agreement": "r²SCAN, PBEsol, RPBE and optB86b-vdW put the migration barrier from 0.91 to 1.03 eV, a spread of 12% of r²SCAN's value."}, "rates": {"about": "Each is log₁₀ of a rate in s⁻¹, as ν exp(−E/kT) with that functional's energy. ν is 5.1 THz, the frequency in a sine-shaped well of the limiting hop's r²SCAN height, length and mass. That leaves out the entropy and the number of equivalent hops, which can add two or more decades, and an error of 0.1 eV is 0.75 decades at 400 °C.", "one interstitial's passages over the highest saddle": {"100 °C": {"r²SCAN": -1.2, "PBEsol": -0.5, "RPBE": 0.5, "optB86b-vdW": -0.3}, "400 °C": {"r²SCAN": 5.0, "PBEsol": 5.4, "RPBE": 5.9, "optB86b-vdW": 5.5}, "800 °C": {"r²SCAN": 7.9, "PBEsol": 8.1, "RPBE": 8.4, "optB86b-vdW": 8.2}}}, "the lowest form, in r²SCAN": {"form": "The guest is on a site of Si, 0.31 Å from its centre. An atom of Si (2.3 Å from the guest) lies off the sites, 2.32 Å from an atom of Si.", "guest's nearest atoms' distances, Å": {"Si": [2.35, 2.49, 2.49, 3.02, 3.02], "Zr": [2.66, 2.91, 2.91, 2.95]}, "guest's Bader charge, e": -0.28, "guest's Bader volume, Å³": 16.0, "guest's moment, μB": 0.0, "relaxation volume, Å³": 16.5, "atoms around the guest (x y z from it, Å)": "Si 0.00 -0.95 2.15; Si -1.91 -0.05 -1.59; Si 1.91 -0.05 -1.59; Zr 0.00 2.13 -1.60; Zr 1.85 -2.22 0.32; Zr -1.85 -2.22 0.32; Zr 0.00 1.99 2.18; Si -2.14 -0.02 2.13; Si 2.14 -0.02 2.13; Si 0.00 -3.02 -1.52; Si 0.00 -0.07 -3.39; Si -1.83 2.85 0.30; Si 1.83 2.85 0.30"}, "the highest saddle, in r²SCAN": {"on a hop in which": "an atom of Si moves 1.8 Å and an atom of Si moves 1.79 Å", "guest's nearest atoms' distances, Å": {"Si": [2.32, 2.47, 2.55, 2.84], "Zr": [2.69, 2.87, 2.97, 2.98]}, "guest's Bader charge, e": -0.3, "guest's Bader volume, Å³": 16.3, "guest's moment, μB": 0.0, "relaxation volume, Å³": 20.4, "atoms around the guest (x y z from it, Å)": "Si -2.11 -0.55 -0.78; Si 1.65 -0.08 1.83; Si 1.66 -0.05 -1.93; Zr 1.65 2.13 -0.08; Si -2.13 -0.07 1.89; Zr -0.26 -2.23 1.79; Zr -0.23 -2.24 -1.94; Zr -2.14 2.07 -0.03; Si -0.25 2.85 1.75; Si 1.59 -2.99 -0.06; Si -0.29 2.80 -1.90; Si 3.46 -0.06 -0.06"}, "path": {"about": "Energies here are r²SCAN's with the quicker settings, over form A, which is the lowest with the final ones. These hops can be repeated without end, and each round advances the guest by 3.69 Å along [1 0 0] on average.", "forms": {"A": {"energy, eV": 0.0, "form": "The guest is on a site of Si, 0.31 Å from its centre. An atom of Si (2.3 Å from the guest) lies off the sites, 2.32 Å from an atom of Si."}, "B": {"energy, eV": 0.17, "form": "The guest lies off the sites, 2.02 Å from the nearest."}, "C": {"energy, eV": 0.02, "form": "The guest is on a site of Si, 0.31 Å from its centre. An atom of Si (2.4 Å from the guest) lies off the sites, 2.32 Å from an atom of Si."}, "D": {"energy, eV": 0.11, "form": "The guest is on a site of Si, 0.07 Å from its centre. An atom of Si (4.3 Å from the guest) lies off the sites, 2.31 Å from an atom of Si."}}, "hops": [{"from": "A", "to": "B", "in which": "the guest moves 1.79 Å and an atom of Si moves 1.76 Å", "top, eV": 0.93}, {"from": "B", "to": "C", "in which": "the guest moves 1.82 Å and an atom of Si moves 1.77 Å", "top, eV": 0.95}, {"from": "C", "to": "D", "in which": "an atom of Si moves 1.8 Å and an atom of Si moves 1.79 Å", "top, eV": 1.01}, {"from": "D", "to": "D", "in which": "an atom of Si moves 1.77 Å and an atom of Si moves 1.77 Å", "top, eV": 0.9}, {"from": "D", "to": "C", "in which": "an atom of Si moves 1.8 Å and an atom of Si moves 1.79 Å", "top, eV": 1.01}, {"from": "C", "to": "B", "in which": "the guest moves 1.82 Å and an atom of Si moves 1.77 Å", "top, eV": 0.95}, {"from": "B", "to": "A", "in which": "the guest moves 1.79 Å and an atom of Si moves 1.76 Å", "top, eV": 0.93}]}, "run_times": ["r²SCAN relaxation of the perfect supercell, in our DFT code (120 atoms): 83 s on 16 vCPUs (AMD EPYC).", "r²SCAN single points at the full cutoff, on the fine mesh with a search for lower electronic states, and on the coarse mesh, in our DFT code, 10 runs (120 to 121 atoms): 25 to 41 s each on one H100.", "single points in PBEsol, RPBE, optB86b-vdW, in our DFT code, 2 runs (120 to 121 atoms): 9 to 44 s each on one H100.", "relaxations of a reference crystal or molecule in each functional, in our DFT code, 8 runs (2 to 8 atoms): 5 to 217 s each on 8 vCPUs (AMD EPYC, Intel Xeon).", "a search for forms and paths with the learned potential PET-MAD-S 1.6, which only proposes structures (121 atoms): 3,124 s on 8 vCPUs (AMD EPYC).", "a stretch of the search for the lowest path, which is many r²SCAN relaxations and elastic bands, in our DFT code (121 atoms): 270 s on one H100."]}